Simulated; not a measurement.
{"formula": "Y6Se3S2", "space_group": "C2/m", "property": "plasma frequency and Fermi velocity", "method": {"name": "r²SCAN", "program": "The DFT code and BoltzTraP2 26.3.1", "known_error": "In our tests on 28 metals, its plasma frequencies missed the measured ones by 13% in the median and were mostly too high, most of all in the magnets Fe and FeSn, at 1.7 and 2.6 times the measured."}, "notes": ["BoltzTraP2 interpolated the bands from 1642 irreducible k-points. The sums over the Fermi surface are at 300 K, without spin–orbit coupling. The plasma frequency is Drude's, unscreened. All electrons are taken to have one mean free path λ, which isn't calculated. Correlations that make electrons heavier are left out."], "structure": {"cell": {"a": 6.842, "b": 11.834, "c": 6.943, "beta": 109.18}, "sites": [["Y", "4i", 0.2391, 0, 0.7315], ["Y", "8j", 0.2446, 0.3312, 0.7294], ["Se", "2a", 0, 0, 0], ["Se", "4g", 0, 0.3327, 0], ["S", "4h", 0, 0.1661, 0.5]], "relaxed_in": "r²SCAN", "starting_structure": "a guess, made by putting other elements into another crystal's structure, and relaxing or resizing it with learned potentials"}, "values": {"plasma_frequency_eV": 2.75, "rms_fermi_velocity_1e5_m_per_s": 4.02, "resistivity_times_mean_free_path_1e-16_ohm_m2": 28.0, "lowest_plasma_frequency_eV": 2.23, "highest_plasma_frequency_eV": 3.18, "resistivity_times_mean_free_path_along_best_axis_1e-16_ohm_m2": 22.5, "resistivity_times_mean_free_path_along_worst_axis_1e-16_ohm_m2": 38.0}, "ground_state": {"method": "r²SCAN", "program": "dft", "energy_above_hull_meV_per_atom": 7, "magnetic_order": "none"}, "notes_on_the_results": {"notes": ["The plasma frequency is 3.18 eV normal to the ab plane, 2.77 along a and 2.23 along b, with a root mean square of 2.75. On their own k-mesh, these sums have 0.43 states per eV and atom at the Fermi level.", "The resistivity times λ is 22.5 × 10⁻¹⁶ Ω m² normal to the ab plane, 27.6 along a and 38.0 along b, with a harmonic mean of 28.0."]}, "run_times": {"this_property": ["r²SCAN single point with band energies, 7 runs (11 atoms, 192 k-points): from 13 s (bands at 86 k-points) to 68 s (bands at 1,642 k-points) on 16 vCPUs (AMD EPYC), summing to 3.3 min.", "BoltzTraP2, band interpolation and Boltzmann transport, 4 runs (11 atoms, 6 bands): from 3 s (86 irreducible k-points) to 11 s (1,642 irreducible k-points) on 4 vCPUs (Intel Xeon), summing to 21 s.", "Together these used 54 vCPU-minutes."]}}